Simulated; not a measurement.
{"formula": "HfV(PO4)3", "space_group": "R3c", "property": "effective masses", "method": {"name": "r²SCAN without spin–orbit coupling or phonons, as the bare bands' conductivity masses, averaged over each edge's carriers at 300 K", "program": "The DFT code and BoltzTraP2 26.3.1"}, "notes": ["A carrier's mass is the harmonic mean over directions.", "The distance to the next band is the least at one k-point, among the states within 0.1 eV of the edge.", "Coordinates of k are in the reciprocal axes of the conventional cell.", "The remaining notes are on the crystal's structure and ground state.", "The gap in r²SCAN is typically 20 to 30% too narrow, by our tests."], "caution": "Some of these results are doubtful; see the notes after them.", "values": {"electron_mass_mₑ": 5.1, "electron_masses_by_direction_mₑ": {"in the ab plane": 5.3, "along c": 4.6}, "electron_density_of_states_mass_mₑ": 11, "effective_density_of_conduction_states_at_300_K_per_cm3": 8.7e+20, "conduction_bottom_at": "zone-boundary point k = (0, 0.5, 1)", "distance_to_the_next_conduction_band_eV": 0.0, "hole_mass_mₑ": 6.0, "hole_masses_by_direction_mₑ": {"in the ab plane": 6.6, "along c": 5.1}, "hole_density_of_states_mass_mₑ": 14, "effective_density_of_valence_states_at_300_K_per_cm3": 1.3e+21, "valence_top_at": "Γ", "distance_to_the_next_valence_band_eV": 0.0}, "structure": {"cell": {"a": 8.623, "c": 21.953}, "sites": [["Hf", "6a", 0, 0, -0.0052], ["V", "6a", 0, 0, 0.2172], ["P", "18b", 0.0673, 0.3771, 0.2754], ["O", "18b", 0.0125, 0.1917, 0.5521], ["O", "18b", 0.0599, 0.1943, 0.2644], ["O", "18b", 0.1279, 0.4564, 0.6178], ["O", "18b", 0.1873, 0.4643, 0.3313]], "relaxed_in": "r²SCAN", "starting_structure": "a guess, made by putting other elements into a known structure and scaling its cell"}, "ground_state": {"method": "r²SCAN", "program": "dft", "energy_above_hull_meV_per_atom": 51, "magnetic_order": "none"}, "notes_on_the_results": {"notes": ["The valence band comes within 0.02 eV of its top at the zone-boundary point k = (0, 0.5, 1) too.", "Two bands meet at the valence top, to within 5 meV."], "on_the_method": {"known_error": "We have no test on bands as narrow as its electrons' and holes', whose masses depend strongly on the functional, and whose real carriers often hop as small polarons."}}, "run_times": {"this_property": ["r²SCAN single point with band energies, 5 runs (34 atoms, 3×3×3 k-mesh): from 14 s (bands at 19 k-points) to 1.7 min (bands at 320 k-points) on 16 vCPUs (AMD EPYC), summing to 6.0 min.", "r²SCAN single point with band energies (34 atoms, 3×3×3 k-mesh, bands at 1 k-point): 25 s on 4 vCPUs (AMD EPYC).", "BoltzTraP2, band interpolation and Boltzmann transport (34 atoms, 13 bands, 357 irreducible k-points): 6 s on 4 vCPUs (AMD EPYC).", "Together these used 98 vCPU-minutes."]}}